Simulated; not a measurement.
{"material": "Pnma LaGaO₃(100) on P31c Si₃N₄(10-10)", "family": "junctions of semiconductors and insulators", "design": {"substrate": "Si3N4 P31c", "film": "LaGaO3", "fit": 1}, "method": "One abrupt interface between two stoichiometric slabs in vacuum, at 0 K, with the film strained to the substrate. Indices are on the axes of each space group's standard setting. Each crystal was relaxed beforehand in r²SCAN+rVV10 in VASP. The learned potential PET-MAD ranked its faces and endings, and with D3 chose the arrangement, and but for magnetic metals and some other magnets set the film's thinning and inner displacements and each slab's far face, which DFT holds as they are. r²SCAN+rVV10 in our DFT code (PAW, 480 eV, dipole correction) relaxed up to 6 Å on each side of the interface, and the same atoms of each slab alone, for up to three pairs of endings. The values are those of the pair with the highest work of separation less the cost of its two cuts, which is the potential's less what the bare slabs gain in DFT. Band edges are those of the unstrained bulk crystals in HSE06, plus any spin–orbit shift from r²SCAN in VASP, lined up by the atoms' potentials in each slab's middle, and followed to the interface along any field there.", "check_against_measurements": {"summary": "The valence offsets were compared with published measurements on 103 pairs, whatever face was measured, and the conduction offsets on 40, many of them derived from measured gaps. They were 0.91 and 0.93 eV off (root mean square). Half of the valence offsets were within 0.38 eV, but 19 missed by over 1 eV, and the worst by 3.9 eV. Sorted afterwards, those with a face that is said to be made neutral by a partly filled plane, or with a warning of a field, did no better than predicting no change, and those with a gap of over 6 eV were about 1.2 eV off. The work and the dipole are unchecked. About a fifth of the library was added after this comparison: most of its magnets, ordered alloys and semimetals, every crystal of over 24 atoms, and those with Pr, Nd or a noble gas.", "properties": {"valence offset": {"bar": "missed, with a mean error in a change of 0.92 eV, against a bar of 0.35 and 1.76 for predicting no change", "least_change_taken_as_resolved": "0.95 eV"}, "conduction offset": {"bar": "missed, with a mean error in a change of 0.70 eV, against a bar of 0.35 and 1.42 for predicting no change", "least_change_taken_as_resolved": "0.95 eV"}}}, "warnings": ["Only those faces of Si₃N₄ that have small cells were tried, so it may have one of lower energy.", "Nothing tests how far the two crystals would react in time, or whether this interface could be grown. Other faces, endings or oxygen contents can give very different values."], "caution": "Some of these results are doubtful; see the notes after them.", "substrate": {"formula": "Si3N4", "space_group": "P31c", "lattice_lengths_A": [7.744, 7.744, 5.614], "face": "(10-10)", "cells_in_the_ending": 1, "outer_planes_before_relaxing": "N₂, Si₂N at 0.5 Å, Si at 1.1 Å, Si at 1.7 Å (the cut goes through a plane of N₄, and leaves it partly filled, with N₂)", "on_the_relaxed_bare_face": "each element's outermost atom lies at a depth of 0.0 Å for N and 0.7 Å for Si", "hse06_gap_eV": 6.14, "r2scan_rvv10_gap_without_spin_orbit_coupling_eV": 5.31, "spin_orbit_coupling_included": false, "bare_ionisation_energy_eV": 8.44, "bare_electron_affinity_eV": 2.29}, "film": {"formula": "LaGaO3", "space_group": "Pnma", "lattice_lengths_A": [5.491, 7.771, 5.51], "face": "(100)", "cells_in_the_ending": 1, "outer_planes_before_relaxing": "O₂, La₂Ga₂O₂ at 1.2 Å, O₄ at 2.6 Å (the cut goes through a plane of O₄, and leaves it partly filled, with O₂)", "on_the_relaxed_bare_face": "each element's outermost atom lies at a depth of 0.0 Å for O, 0.8 Å for La and 1.0 Å for Ga", "note": "The lattice lengths are the unstrained crystal's, and the bare levels the strained film's.", "hse06_gap_eV": 5.5, "r2scan_rvv10_gap_without_spin_orbit_coupling_eV": 4.46, "spin_orbit_coupling_included": true, "bare_ionisation_energy_eV": 7.56, "bare_electron_affinity_eV": 2.05}, "fit": "1 cell of LaGaO₃(100) on 1 of Si₃N₄(10-10), with [001] along [0001], in 43.5 Å² and 154 atoms; the film is strained by +1.9% and −0.4% in the plane and −0.4% along its normal", "values": {"valence_offset_eV": -2.17, "conduction_offset_eV": -2.81, "work_of_separation_J_per_m2": 3.67, "shortest_distance_across_A": 1.65, "interface_dipole_eV": -3.05, "alignment": "staggered (type II), with the lower conduction edge in LaGaO₃ and the higher valence edge in Si₃N₄"}, "standard_errors": {}, "definitions": {"valence_offset_eV": "The film's valence edge less the substrate's.", "conduction_offset_eV": "The film's conduction edge less the substrate's.", "work_of_separation_J_per_m2": "The energy to part the interface into two relaxed slabs, with the film still strained.", "shortest_distance_across_A": "The shortest distance between an atom of the substrate and one of the film.", "interface_dipole_eV": "How far joining raises the film's levels against the substrate's, from where a common vacuum level puts them."}, "search": ["the learned potential PET-MAD, with D3's dispersion, relaxed 96 placings of 4 pairs of endings, and has a work of separation of 3.77 J/m² for this one", "Si₃N₄ ends, before relaxing and in one cell of its face, in N₂, Si₂N at 0.5 Å, Si at 1.1 Å, Si at 1.7 Å (the cut goes through a plane of N₄, and leaves it partly filled, with N₂)", "LaGaO₃ ends, before relaxing and in one cell of its face, in O₂, La₂Ga₂O₂ at 1.2 Å, O₄ at 2.6 Å (the cut goes through a plane of O₄, and leaves it partly filled, with O₂)"], "other_endings": ["in the same DFT with LaGaO₃ ending in O₂, La₂Ga₂O₂ at 1.5 Å, O₄ at 2.9 Å (the cut goes through a plane of O₄, and leaves it partly filled, with O₂), which ranks 0.21 J/m² behind: valence offset −1.87 eV, conduction offset −2.51 eV, dipole −2.66 eV and work of separation 3.47 J/m², with a bare ionisation energy of 7.64 eV for LaGaO₃ and O–Si nearest across (its joined cell's furthest atom, of O, moved 1.75 Å; less sure, for a rearranged joined cell, a rearranged bare slab and the start of a reaction or of mixing)", "in the same DFT with Si₃N₄ ending in Si, SiN at 0.7 Å, N₄ at 1.2 Å, Si at 1.7 Å (the cut goes through a plane of Si₂, and leaves it partly filled, with Si) and LaGaO₃ ending in O₂, La₂Ga₂O₂ at 1.5 Å, O₄ at 2.9 Å (the cut goes through a plane of O₄, and leaves it partly filled, with O₂), which ranks 0.81 J/m² behind: valence offset −2.40 eV, conduction offset −3.04 eV, dipole −1.42 eV and work of separation 2.64 J/m², with a bare ionisation energy of 6.66 eV for Si₃N₄, a bare ionisation energy of 7.64 eV for LaGaO₃ and O–Si nearest across (its joined cell's furthest atom, of La, moved 2.33 Å; less sure, for states deep in a bare slab's gap, a rearranged joined cell and the start of a reaction or of mixing)"], "bonding": "shortest distance across 1.65 Å (O–Si, the film's atom first); contacts within 1.17 times their covalent radii and 0.7 Å of both atoms' shortest: O–Si 6.9 per nm² at 1.65–1.71 Å, Ga–N 4.6 per nm² at 1.86–1.95 Å, La–N 4.6 per nm² at 2.23–2.62 Å, La–Si 2.3 per nm² at 3.30 Å", "structure": {"cell_A": [[5.614, 0.0, 0.0], [0.0, 7.744, 0.0], [0.0, 0.0, 53.76]], "symbols": "N N N Si Si Si Si N N N N N Si Si Si Si N N N N N Si Si Si Si N N N N N N Si Si Si Si N N N N N Si Si Si Si N N N N N Si Si Si Si N N N N N N Si Si Si Si N N N N N Si Si Si Si N N N N N Si Si Si Si N N N O O La O Ga Ga O La O O O O La O Ga Ga O La O O O O La O Ga Ga O La O O O O La O Ga Ga O La O O O O La O Ga Ga O La O O O O La O Ga Ga O La O O O O La O Ga Ga O La O O", "substrate_atoms": 84, "positions_from_the_learned_potential_A": [[2.78, 3.97, 7.87], [0.84, 6.24, 7.29], [1.52, 1.29, 7.47], [0.68, 0.01, 7.98], [1.84, 5.33, 8.17], [1.75, 2.57, 8.48], [4.16, 3.57, 9.14], [0.14, 2.8, 9.38], [3.02, 2.41, 9.68], [5.45, 0.0, 9.52], [1.54, 5.55, 9.85], [4.27, 5.07, 10.05], [5.6, 6.18, 10.3], [5.58, 1.43, 10.57], [2.8, 5.23, 10.96], [2.79, 2.24, 11.33], [1.44, 1.18, 11.54], [4.35, 1.65, 11.83], [2.49, 3.85, 11.93], [0.18, 6.54, 11.99], [2.99, 6.52, 12.08], [1.59, 7.45, 12.45], [4.45, 6.43, 13.03], [4.45, 1.63, 13.57], [2.81, 4.09, 13.6], [4.34, 4.9, 13.85], [3.02, 2.45, 14.13], [1.64, 7.74, 14.15], [4.45, 7.74, 14.15], [0.22, 2.45, 14.17], [1.53, 4.9, 14.46], [5.61, 4.09, 14.7], [1.64, 1.63, 14.73], [1.64, 6.43, 15.27], [4.45, 7.43, 15.85], [0.22, 6.5, 16.27], [3.02, 6.54, 16.29], [5.3, 3.87, 16.39], [1.53, 1.69, 16.46], [4.34, 1.16, 16.77], [5.61, 2.3, 17.04], [5.61, 5.22, 17.42], [2.81, 1.35, 17.59], [2.81, 6.17, 17.97], [1.53, 5.03, 18.24], [4.34, 5.56, 18.55], [2.49, 7.74, 18.62], [0.22, 2.66, 18.73], [3.02, 2.63, 18.75], [1.64, 3.56, 19.16], [4.45, 2.56, 19.74], [4.45, 5.5, 20.28], [2.81, 0.22, 20.31], [4.34, 1.03, 20.55], [3.02, 6.32, 20.84], [1.64, 3.87, 20.86], [4.45, 3.87, 20.86], [0.22, 6.32, 20.88], [1.53, 1.03, 21.16], [5.61, 0.22, 21.41], [1.64, 5.5, 21.44], [1.67, 2.55, 21.98], [4.45, 3.55, 22.56], [0.25, 2.64, 22.96], [3.06, 2.61, 22.99], [5.28, 0.01, 23.1], [1.5, 5.59, 23.15], [4.32, 5.04, 23.46], [5.59, 6.18, 23.75], [0.05, 1.36, 24.11], [2.77, 5.27, 24.25], [2.83, 2.27, 24.71], [1.54, 1.12, 24.97], [4.44, 1.76, 25.24], [2.4, 3.89, 25.19], [0.17, 6.49, 25.46], [2.95, 6.52, 25.44], [1.57, 7.42, 25.97], [4.37, 6.4, 26.43], [4.4, 1.62, 26.97], [2.69, 3.97, 26.85], [4.06, 4.95, 27.34], [2.94, 2.37, 27.21], [4.33, 7.73, 27.51], [3.47, 0.01, 46.47], [3.47, 4.05, 46.47], [2.6, 2.03, 45.6], [0.04, 5.9, 45.63], [5.07, 4.05, 45.44], [5.07, 0.01, 45.44], [5.03, 2.03, 45.42], [2.47, 5.9, 45.42], [1.17, 0.31, 44.38], [1.17, 3.75, 44.38], [4.03, 7.55, 43.85], [4.03, 4.25, 43.85], [5.31, 2.03, 42.92], [2.05, 5.9, 42.77], [2.42, 3.98, 42.78], [2.42, 0.08, 42.78], [2.79, 2.03, 42.81], [5.24, 5.9, 42.6], [0.9, 0.39, 41.53], [0.91, 3.67, 41.53], [3.69, 7.57, 41.24], [3.69, 4.24, 41.24], [2.42, 2.03, 40.13], [0.02, 5.9, 40.07], [5.24, 3.97, 40.02], [5.24, 0.1, 40.02], [4.84, 2.03, 39.97], [2.44, 5.9, 39.91], [1.18, 0.37, 38.8], [1.17, 3.69, 38.8], [3.98, 7.57, 38.51], [3.98, 4.24, 38.51], [5.25, 2.03, 37.39], [2.04, 5.9, 37.33], [2.43, 3.97, 37.29], [2.43, 0.09, 37.28], [2.83, 2.03, 37.24], [5.22, 5.9, 37.18], [0.88, 0.37, 36.07], [0.88, 3.69, 36.06], [3.69, 7.57, 35.77], [3.69, 4.24, 35.77], [2.42, 2.03, 34.66], [0.02, 5.9, 34.6], [5.24, 3.97, 34.55], [5.24, 0.1, 34.55], [4.84, 2.03, 34.5], [2.44, 5.9, 34.45], [1.12, 0.29, 33.25], [1.13, 3.81, 33.29], [3.96, 7.51, 33.08], [3.96, 4.24, 33.03], [5.2, 2.05, 31.91], [2.19, 5.93, 31.72], [2.44, 3.94, 31.78], [2.5, 0.14, 31.87], [2.77, 2.04, 32.03], [5.32, 5.82, 31.83], [0.93, 0.42, 30.46], [0.87, 3.62, 30.6], [3.81, 0.21, 30.34], [3.7, 3.97, 30.21], [2.25, 2.09, 29.32], [5.59, 5.88, 29.5], [5.3, 4.18, 28.64], [5.39, 7.68, 29.04], [5.42, 2.27, 28.17], [2.56, 6.08, 29.2], [1.49, 7.58, 27.61], [1.48, 4.43, 27.86]], "relaxed_positions_A": [[2.78, 3.97, 7.87], [0.84, 6.24, 7.29], [1.52, 1.29, 7.47], [0.68, 0.01, 7.98], [1.84, 5.33, 8.17], [1.75, 2.57, 8.48], [4.16, 3.57, 9.14], [0.14, 2.8, 9.38], [3.02, 2.41, 9.68], [5.45, 0.0, 9.52], [1.54, 5.55, 9.85], [4.27, 5.07, 10.05], [5.6, 6.18, 10.3], [5.58, 1.43, 10.57], [2.8, 5.23, 10.96], [2.79, 2.24, 11.33], [1.44, 1.18, 11.54], [4.35, 1.65, 11.83], [2.49, 3.85, 11.93], [0.18, 6.54, 11.99], [2.99, 6.52, 12.08], [1.59, 7.45, 12.45], [4.45, 6.43, 13.03], [4.45, 1.63, 13.57], [2.81, 4.09, 13.6], [4.34, 4.9, 13.85], [3.02, 2.45, 14.13], [1.64, 7.74, 14.15], [4.45, 7.74, 14.15], [0.22, 2.45, 14.17], [1.53, 4.9, 14.46], [5.61, 4.09, 14.7], [1.64, 1.63, 14.73], [1.64, 6.43, 15.27], [4.45, 7.43, 15.85], [0.22, 6.5, 16.27], [3.02, 6.54, 16.29], [5.3, 3.87, 16.39], [1.53, 1.69, 16.46], [4.34, 1.16, 16.77], [5.61, 2.3, 17.04], [5.61, 5.22, 17.42], [2.81, 1.35, 17.59], [2.81, 6.17, 17.97], [1.53, 5.03, 18.24], [4.34, 5.56, 18.55], [2.49, 7.74, 18.62], [0.22, 2.66, 18.73], [3.02, 2.63, 18.75], [1.64, 3.56, 19.16], [4.45, 2.56, 19.74], [4.45, 5.5, 20.28], [2.81, 0.22, 20.31], [4.34, 1.03, 20.55], [3.02, 6.32, 20.84], [1.64, 3.87, 20.86], [4.45, 3.87, 20.86], [0.22, 6.32, 20.88], [1.53, 1.03, 21.16], [5.61, 0.22, 21.41], [1.64, 5.5, 21.44], [1.67, 2.55, 21.98], [4.45, 3.55, 22.56], [0.25, 2.65, 22.97], [3.06, 2.61, 23.0], [5.3, 0.01, 23.1], [1.51, 5.59, 23.15], [4.32, 5.04, 23.47], [5.6, 6.18, 23.76], [0.05, 1.36, 24.12], [2.77, 5.26, 24.26], [2.83, 2.27, 24.71], [1.54, 1.13, 25.0], [4.44, 1.75, 25.25], [2.41, 3.88, 25.22], [0.17, 6.49, 25.47], [2.95, 6.51, 25.46], [1.56, 7.42, 25.97], [4.36, 6.4, 26.44], [4.4, 1.62, 26.99], [2.71, 3.97, 26.87], [4.08, 4.95, 27.36], [2.95, 2.37, 27.26], [4.33, 7.72, 27.54], [3.46, 0.01, 46.5], [3.46, 4.06, 46.49], [2.59, 2.04, 45.63], [0.03, 5.91, 45.66], [5.06, 4.05, 45.47], [5.06, 0.02, 45.47], [5.02, 2.03, 45.45], [2.46, 5.91, 45.45], [1.16, 0.32, 44.41], [1.16, 3.75, 44.41], [4.02, 7.56, 43.88], [4.02, 4.25, 43.88], [5.3, 2.04, 42.95], [2.04, 5.91, 42.8], [2.42, 3.98, 42.8], [2.41, 0.09, 42.8], [2.79, 2.04, 42.84], [5.23, 5.91, 42.62], [0.89, 0.39, 41.56], [0.9, 3.68, 41.56], [3.68, 7.57, 41.27], [3.68, 4.24, 41.27], [2.41, 2.04, 40.15], [0.01, 5.91, 40.09], [5.23, 3.97, 40.04], [5.23, 0.1, 40.04], [4.84, 2.03, 39.99], [2.44, 5.91, 39.94], [1.17, 0.37, 38.82], [1.16, 3.7, 38.82], [3.97, 7.57, 38.53], [3.97, 4.24, 38.53], [5.24, 2.04, 37.42], [2.03, 5.91, 37.36], [2.42, 3.97, 37.31], [2.42, 0.1, 37.31], [2.82, 2.04, 37.26], [5.22, 5.91, 37.2], [0.87, 0.37, 36.09], [0.87, 3.7, 36.09], [3.68, 7.57, 35.8], [3.68, 4.24, 35.8], [2.41, 2.04, 34.69], [0.01, 5.91, 34.63], [5.23, 3.97, 34.58], [5.23, 0.1, 34.58], [4.84, 2.03, 34.53], [2.44, 5.91, 34.47], [1.11, 0.3, 33.3], [1.14, 3.81, 33.35], [3.95, 7.51, 33.12], [3.96, 4.26, 33.07], [5.19, 2.04, 31.93], [2.16, 5.94, 31.76], [2.43, 3.95, 31.82], [2.49, 0.14, 31.89], [2.76, 2.04, 32.09], [5.31, 5.84, 31.84], [0.93, 0.43, 30.48], [0.85, 3.61, 30.64], [3.8, 0.22, 30.39], [3.68, 3.98, 30.27], [2.28, 2.1, 29.36], [5.59, 5.88, 29.51], [5.35, 4.19, 28.62], [5.49, 7.67, 28.98], [5.43, 2.26, 28.19], [2.64, 6.08, 29.23], [1.48, 7.57, 27.63], [1.51, 4.44, 27.9]], "largest_force_eV_per_A": 0.189}, "notes_on_the_results": {"warnings": ["Si₃N₄'s bare levels, and so the dipole, are those of its partly filled plane, and may be far from a real surface's. So may the line-up, where the crystals hardly bond.", "LaGaO₃'s bare levels, and so the dipole, are those of its partly filled plane, and may be far from a real surface's. So may the line-up, where the crystals hardly bond.", "Alone, the slab of Si₃N₄ has rearranged, moving an atom of N by 1.2 Å. Its bare levels are that slab's, and the work is measured against it."]}, "run_times": ["structure search with the learned potential PET-MAD and D3 (154 atoms): 792 s on 16 vCPUs (Intel Xeon).", "r²SCAN+rVV10 potentials and edges of a bulk crystal in our DFT code, 2 runs (20 to 28 atoms): 6 to 8 s each on 16 vCPUs (AMD EPYC).", "HSE06 band edges of a bulk crystal in our DFT code (28 atoms): 12 s on 16 vCPUs (AMD EPYC).", "HSE06 band edges of a bulk crystal in our DFT code (20 atoms): 12 s on 60 vCPUs (AMD EPYC).", "r²SCAN+rVV10 relaxation of a slab in our DFT code, 7 runs (70 to 154 atoms): 45 to 811 s each on 16 vCPUs (AMD EPYC, Intel Xeon).", "r²SCAN+rVV10 single point of a slab in our DFT code, 7 runs (70 to 154 atoms): 28 to 166 s each on 16 vCPUs (AMD EPYC, Intel Xeon)."]}